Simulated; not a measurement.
{"material": "R-3 MgPSe₃(0001) on 6H SiC(0001)B", "family": "junctions of semiconductors and insulators", "design": {"substrate": "SiC 6H", "film": "MgPSe3", "fit": 1}, "method": "One abrupt interface between two stoichiometric slabs in vacuum, at 0 K, with the film strained to the substrate. Indices are on the axes of each space group's standard setting. Each crystal was relaxed beforehand in r²SCAN+rVV10 in VASP. The learned potential PET-MAD ranked its faces and endings, and with D3 chose the arrangement, and but for magnetic metals and some other magnets set the film's thinning and inner displacements and each slab's far face, which DFT holds as they are. r²SCAN+rVV10 in our DFT code (PAW, 480 eV, dipole correction) relaxed up to 6 Å on each side of the interface, and the same atoms of each slab alone, for up to three pairs of endings. The values are those of the pair whose joined cell has the lowest energy in that DFT, once their unlike far faces are allowed for. The joined cells have the same atoms, and what one far face costs more than another is taken from single points of the same method, on slabs as wide as one repeat of the ending, which have those far faces, as the potential relaxed them, under the same top. Band edges are those of the unstrained bulk crystals in HSE06, plus any spin–orbit shift, lined up by the atoms' potentials in each slab's middle, and followed to the interface along any field there. The spin–orbit shifts of MgPSe₃ are from r²SCAN in VASP.", "check_against_measurements": {"summary": "The valence offsets were compared with published measurements on 103 pairs, whatever face was measured, and the conduction offsets on 40, many of them derived from measured gaps. They were 0.91 and 0.93 eV off (root mean square). Half of the valence offsets were within 0.38 eV, but 19 missed by over 1 eV, and the worst by 3.9 eV. Sorted afterwards, those with a face that is said to be made neutral by a partly filled plane, or with a warning of a field, did no better than predicting no change, and those with a gap of over 6 eV were about 1.2 eV off. The work and the dipole are unchecked. About a fifth of the library was added after this comparison: most of its magnets, ordered alloys and semimetals, every crystal of over 24 atoms, and those with Pr, Nd or a noble gas.", "properties": {"valence offset": {"bar": "missed, with a mean error in a change of 0.92 eV, against a bar of 0.35 and 1.76 for predicting no change", "least_change_taken_as_resolved": "0.95 eV"}, "conduction offset": {"bar": "missed, with a mean error in a change of 0.70 eV, against a bar of 0.35 and 1.42 for predicting no change", "least_change_taken_as_resolved": "0.95 eV"}}}, "known_limit": "Our DFT code often warns that a k-mesh, which is shifted off Γ, lacks the crystal's symmetry. For 107 bulk crystals with that warning, the HSE06 gaps were within 0.1 eV of VASP's. Its effect on the slabs is untested.", "warnings": ["Nothing tests how far the two crystals would react in time, or whether this interface could be grown. Other faces, endings or oxygen contents can give very different values."], "caution": "Some of these results are doubtful; see the notes after them.", "substrate": {"formula": "SiC", "space_group": "P6_3mc (6H)", "lattice_lengths_A": [3.074, 3.074, 15.086], "face": "(0001)B", "cells_in_the_ending": 4, "outer_planes_before_relaxing": "Si, C₄ at 1.9 Å, Si₄ at 2.5 Å", "on_the_relaxed_bare_face": "each element's outermost atom lies at a depth of 0.0 Å for Si and 0.9 Å for C", "hse06_gap_eV": 2.91, "r2scan_rvv10_gap_without_spin_orbit_coupling_eV": 2.36, "spin_orbit_coupling_included": false, "bare_ionisation_energy_eV": 5.78, "bare_electron_affinity_eV": 2.86}, "film": {"formula": "MgPSe3", "space_group": "R-3", "lattice_lengths_A": [6.392, 6.392, 20.19], "face": "(0001)", "cells_in_the_ending": 1, "outer_planes_before_relaxing": "Se₃, P at 0.6 Å, Mg₂ at 1.7 Å, P at 2.8 Å", "on_the_relaxed_bare_face": "each element's outermost atom lies at a depth of 0.0 Å for Se, 0.6 Å for P and 1.7 Å for Mg", "note": "The lattice lengths are the unstrained crystal's, and the bare levels the strained film's.", "hse06_gap_eV": 3.0, "r2scan_rvv10_gap_without_spin_orbit_coupling_eV": 2.45, "spin_orbit_coupling_included": true, "bare_ionisation_energy_eV": 6.44, "bare_electron_affinity_eV": 3.44}, "fit": "1 cell of MgPSe₃(0001) on 4 of SiC(0001)B, with [11-20] along [11-20], in 32.7 Å² and 102 atoms; the film is strained by −3.8% and −3.8% in the plane and +2.7% along its normal", "values": {"valence_offset_eV": -1.59, "conduction_offset_eV": -1.51, "work_of_separation_J_per_m2": 0.49, "shortest_distance_across_A": 2.52, "interface_dipole_eV": -0.92, "alignment": "staggered (type II), with the lower conduction edge in MgPSe₃ and the higher valence edge in SiC"}, "standard_errors": {"valence_offset_eV": 0.1, "conduction_offset_eV": 0.1, "interface_dipole_eV": 0.1}, "definitions": {"valence_offset_eV": "The film's valence edge less the substrate's.", "conduction_offset_eV": "The film's conduction edge less the substrate's.", "work_of_separation_J_per_m2": "The energy to part the interface into two relaxed slabs, with the film still strained.", "shortest_distance_across_A": "The shortest distance between an atom of the substrate and one of the film.", "interface_dipole_eV": "How far joining raises the film's levels against the substrate's, from where a common vacuum level puts them.", "standard_errors": "Rough allowances for tied endings, a field in a slab, charge in r²SCAN's bands or a semimetal's gap on the k-mesh. They aren't statistical, and leave out the method's own error."}, "search": ["the learned potential PET-MAD, with D3's dispersion, relaxed 30 placings of 3 pairs of endings, and has a work of separation of 0.69 J/m² for this one", "SiC(0001)B is made neutral by a partly filled outer plane, and ends, before relaxing and in 4 cells of its face, in Si, C₄ at 1.9 Å, Si₄ at 2.5 Å", "MgPSe₃ ends, before relaxing and in one cell of its face, in Se₃, P at 0.6 Å, Mg₂ at 1.7 Å, P at 2.8 Å"], "other_endings": ["in the same DFT with SiC ending in another arrangement of the same planes, which ranks 0.03 J/m² behind: valence offset −1.51 eV, conduction offset −1.43 eV, dipole −0.92 eV and work of separation 0.50 J/m², with a bare ionisation energy of 5.85 eV for SiC and Se–Si nearest across (its joined cell's furthest atom, of Si, moved 2.02 Å; less sure, for a field in a slab, next to no gap in the joined cell, states deep in a bare slab's gap, a rearranged joined cell and a rearranged bare slab)", "in the same DFT with SiC ending in C₃, Si₄ at 0.6 Å, C₄ at 2.5 Å, which ranks 0.50 J/m² behind: valence offset +1.35 eV, conduction offset +1.44 eV, dipole +0.42 eV and work of separation 0.88 J/m², with a bare ionisation energy of 7.38 eV for SiC and P–C nearest across (its joined cell's furthest atom, of P, moved 1.50 Å; less sure, for a field in a slab, next to no gap in the joined cell, states deep in a bare slab's gap and a rearranged joined cell)"], "bonding": "shortest distance across 2.52 Å (Se–Si, the film's atom first); contacts within 1.17 times their covalent radii and 0.7 Å of both atoms' shortest: Se–Si 3.1 per nm² at 2.52 Å", "structure": {"cell_A": [[6.149, 0.0, 0.0], [-3.074, 5.325, 0.0], [0.0, 0.0, 56.0]], "symbols": "Si Si Si C C C C Si Si Si Si C C C C Si Si Si Si C C C C Si Si Si Si C C C C Si Si Si Si C C C C Si Si Si Si C C C C Si Si Si Si C C C C Si Si Si Si C C C C Si Si Si Si C C C C Si Se Se Se P Mg Mg P Se Se Se Se Se Se P Mg Mg P Se Se Se Se Se Se P Mg Mg P Se Se Se", "substrate_atoms": 72, "positions_from_the_learned_potential_A": [[3.04, 3.52, 7.51], [1.54, 0.93, 7.52], [0.04, 3.52, 7.52], [1.54, 4.4, 7.8], [3.05, 1.78, 7.8], [-1.54, 4.43, 7.76], [0.03, 1.79, 7.8], [1.54, 4.44, 9.68], [3.08, 1.77, 9.68], [-1.54, 4.44, 9.77], [-0.01, 1.77, 9.68], [6.14, 0.0, 10.32], [4.61, 2.66, 10.32], [3.08, 0.0, 10.32], [1.54, 2.66, 10.33], [0.0, 0.0, 12.22], [-1.54, 2.66, 12.22], [3.07, -0.0, 12.22], [1.54, 2.66, 12.22], [1.54, 4.44, 12.85], [3.07, 1.77, 12.85], [-1.54, 4.44, 12.85], [-0.0, 1.77, 12.85], [1.54, 4.44, 14.74], [3.07, 1.77, 14.74], [-1.54, 4.44, 14.74], [-0.0, 1.77, 14.74], [4.61, 0.89, 15.36], [3.07, 3.55, 15.36], [1.54, 0.89, 15.36], [-0.0, 3.55, 15.36], [4.61, 0.89, 17.25], [3.07, 3.55, 17.25], [1.54, 0.89, 17.25], [-0.0, 3.55, 17.25], [0.0, 0.0, 17.87], [-1.54, 2.66, 17.87], [3.07, -0.0, 17.87], [1.54, 2.66, 17.87], [0.0, 0.0, 19.76], [-1.54, 2.66, 19.76], [3.07, -0.0, 19.76], [1.54, 2.66, 19.76], [4.61, 0.89, 20.39], [3.07, 3.55, 20.39], [1.54, 0.89, 20.39], [-0.0, 3.55, 20.39], [4.61, 0.89, 22.28], [3.07, 3.55, 22.28], [1.54, 0.89, 22.28], [-0.0, 3.55, 22.28], [1.54, 4.44, 22.91], [3.07, 1.77, 22.91], [-1.54, 4.44, 22.91], [-0.0, 1.77, 22.91], [1.54, 4.44, 24.77], [3.08, 1.78, 24.81], [-1.54, 4.42, 24.81], [-0.01, 1.78, 24.81], [0.0, 0.0, 25.36], [4.61, 2.66, 25.54], [3.07, 0.0, 25.36], [1.54, 2.66, 25.36], [2.99, 5.28, 27.24], [-1.54, 2.66, 27.6], [0.08, 5.28, 27.23], [1.54, 2.75, 27.23], [1.54, 4.43, 27.8], [2.97, 1.72, 27.96], [-1.54, 4.56, 27.96], [0.1, 1.72, 27.96], [1.54, 0.89, 28.87], [-2.46, 4.59, 48.48], [3.64, 1.07, 48.49], [0.61, 2.87, 48.48], [-0.43, 1.07, 47.84], [2.65, 2.85, 46.73], [-0.43, 4.62, 46.72], [-0.43, 1.07, 45.62], [-1.47, 2.87, 44.97], [1.65, 1.08, 44.97], [1.61, 4.59, 44.97], [0.61, 2.82, 41.63], [-2.5, 4.62, 41.63], [3.69, 1.1, 41.63], [-0.42, 4.62, 40.98], [-0.42, 1.07, 39.87], [2.65, 2.85, 39.87], [-0.42, 4.62, 38.76], [1.61, 1.09, 38.11], [1.65, 4.62, 38.11], [-1.46, 2.82, 38.12], [-2.46, 4.62, 34.75], [3.63, 1.1, 34.72], [0.64, 2.87, 34.75], [-0.43, 1.09, 34.12], [2.67, 2.94, 33.02], [-0.39, 4.57, 33.04], [-0.54, 1.07, 31.9], [-1.49, 2.9, 31.23], [1.62, 1.07, 31.32], [1.57, 4.6, 31.18]], "relaxed_positions_A": [[3.04, 3.52, 7.51], [1.54, 0.93, 7.52], [0.04, 3.52, 7.52], [1.54, 4.4, 7.8], [3.05, 1.78, 7.8], [-1.54, 4.43, 7.76], [0.03, 1.79, 7.8], [1.54, 4.44, 9.68], [3.08, 1.77, 9.68], [-1.54, 4.44, 9.77], [-0.01, 1.77, 9.68], [6.14, 0.0, 10.32], [4.61, 2.66, 10.32], [3.08, 0.0, 10.32], [1.54, 2.66, 10.33], [0.0, 0.0, 12.22], [-1.54, 2.66, 12.22], [3.07, 0.0, 12.22], [1.54, 2.66, 12.22], [1.54, 4.44, 12.85], [3.07, 1.77, 12.85], [-1.54, 4.44, 12.85], [0.0, 1.77, 12.85], [1.54, 4.44, 14.74], [3.07, 1.77, 14.74], [-1.54, 4.44, 14.74], [0.0, 1.77, 14.74], [4.61, 0.89, 15.36], [3.07, 3.55, 15.36], [1.54, 0.89, 15.36], [0.0, 3.55, 15.36], [4.61, 0.89, 17.25], [3.07, 3.55, 17.25], [1.54, 0.89, 17.25], [0.0, 3.55, 17.25], [0.0, 0.0, 17.87], [-1.54, 2.66, 17.87], [3.07, 0.0, 17.87], [1.54, 2.66, 17.87], [0.0, 0.0, 19.76], [-1.54, 2.66, 19.76], [3.07, 0.0, 19.76], [1.54, 2.66, 19.76], [4.61, 0.89, 20.39], [3.07, 3.55, 20.39], [1.54, 0.89, 20.39], [0.0, 3.55, 20.39], [4.61, 0.89, 22.28], [3.07, 3.55, 22.28], [1.54, 0.89, 22.28], [0.0, 3.55, 22.28], [1.54, 4.44, 22.91], [3.07, 1.77, 22.91], [-1.54, 4.44, 22.91], [0.0, 1.77, 22.91], [1.54, 4.43, 24.77], [3.08, 1.78, 24.81], [-1.54, 4.42, 24.81], [-0.01, 1.78, 24.81], [-0.0, -0.0, 25.37], [4.61, 2.66, 25.54], [3.07, -0.0, 25.37], [1.54, 2.65, 25.37], [2.99, 5.27, 27.24], [-1.54, 2.66, 27.57], [0.08, 5.27, 27.24], [1.53, 2.75, 27.23], [1.53, 4.42, 27.86], [2.98, 1.71, 27.97], [-1.54, 4.54, 27.98], [0.09, 1.71, 27.97], [1.54, 0.89, 28.84], [-2.46, 4.64, 48.49], [3.65, 1.11, 48.49], [0.62, 2.92, 48.48], [-0.42, 1.12, 47.84], [2.65, 2.89, 46.73], [-0.42, 4.67, 46.72], [-0.42, 1.12, 45.62], [-1.46, 2.92, 44.97], [1.66, 1.12, 44.97], [1.62, 4.64, 44.98], [0.62, 2.87, 41.63], [-2.49, 4.67, 41.63], [3.7, 1.15, 41.63], [-0.42, 4.67, 40.99], [-0.42, 1.12, 39.87], [2.65, 2.89, 39.87], [-0.42, 4.67, 38.76], [1.62, 1.14, 38.11], [1.66, 4.67, 38.11], [-1.46, 2.87, 38.12], [-2.44, 4.65, 34.76], [3.63, 1.14, 34.74], [0.65, 2.93, 34.77], [-0.42, 1.13, 34.13], [2.68, 2.98, 33.0], [-0.37, 4.61, 33.01], [-0.53, 1.09, 31.9], [-1.48, 2.93, 31.23], [1.65, 1.11, 31.35], [1.59, 4.64, 31.12]], "largest_force_eV_per_A": 0.019}, "notes_on_the_results": {"warnings": ["The slab of SiC carries a field, by which its levels are put 0.63 eV higher at the interface than in its middle. The values are less sure for that.", "Alone, the slab of SiC has states deep in its gap, as a face that isn't fully reconstructed does. Its bare levels, the dipole and the work may therefore be far from a real surface's, and so may the line-up where the crystals hardly bond.", "The joined cell has next to no gap in r²SCAN, so the offsets depend on how the states there are filled.", "The joined cell has rearranged, moving an atom of Si in SiC by 2.0 Å and an atom of Mg in MgPSe₃ by 3.6 Å, and another search could end elsewhere.", "Alone, the slab of SiC has rearranged, moving an atom of Si by 2.0 Å, much as in the joined cell. Its bare levels are that slab's, and the work is measured against it.", "The comparison with measurements ranked the pairs of endings by their works of separation less the learned potential's costs of cutting their faces, and wasn't repeated with this ranking."]}, "run_times": ["structure search with the learned potential PET-MAD and D3 (102 atoms): 353 s on 16 vCPUs (AMD EPYC).", "r²SCAN+rVV10 potentials and edges of a bulk crystal in our DFT code, 2 runs (10 to 12 atoms): 7 to 10 s each on 16 vCPUs (AMD EPYC).", "HSE06 band edges of a bulk crystal in our DFT code, 2 runs (10 to 12 atoms): 13 to 19 s each on 16 vCPUs (Intel Xeon).", "r²SCAN+rVV10 relaxation of a slab in our DFT code, 7 runs (30 to 102 atoms): 44 to 480 s each on 16 vCPUs (Intel Xeon).", "r²SCAN+rVV10 single point of a slab in our DFT code, 7 runs (30 to 102 atoms): 25 to 313 s each on 16 vCPUs (Intel Xeon).", "r²SCAN+rVV10 single points of two or three slabs that differ in their far faces, for the ranking, in our DFT code, 2 runs (72 to 120 atoms): 95 to 205 s each on 16 vCPUs (Intel Xeon).", "HSE06 band edges of SiC, at listed points and over the zone, in our DFT code (12 atoms): 10 s on 16 vCPUs (AMD EPYC).", "HSE06 band edges of MgPSe₃, at listed points and over the zone, in our DFT code (10 atoms): 19 s on 16 vCPUs (AMD EPYC)."]}